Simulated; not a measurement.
{"material": "Fm-3m Ca(111) on R-3m YOF(0001)", "family": "metals on semiconductors and insulators", "design": {"substrate": "YOF", "film": "Ca", "fit": 1}, "method": "One abrupt interface between two stoichiometric slabs in vacuum, at 0 K, with the film strained to the substrate. Indices are on the axes of each space group's standard setting. Each crystal was relaxed beforehand in r²SCAN+rVV10 in VASP. The learned potential PET-MAD ranked its faces and endings, and with D3 chose the arrangement, and but for magnetic metals and some other magnets set the film's thinning and inner displacements and each slab's far face, which DFT holds as they are. r²SCAN+rVV10 in our DFT code (PAW, 480 eV, dipole correction) relaxed up to 6 Å on each side of the interface, and the same atoms of each slab alone, for up to three pairs of endings. The values are those of the pair with the highest work of separation less the cost of its two cuts, which is the potential's less what the bare slabs gain in DFT. Band edges are those of the unstrained bulk crystals in HSE06, plus any spin–orbit shift from r²SCAN in VASP, lined up by the atoms' potentials in each slab's middle, and followed to the interface along any field there.", "check_against_measurements": {"summary": "The barriers were compared with published measurements on 249 pairs, whatever face was measured and with a pair's two barriers related by its measured gap, and were 0.45 eV off for electrons and 0.53 for holes (root mean square), with the largest misses on wide gaps. Their differences between two substrates under one metal beat predicting none, though for electrons only narrowly without the gaps of over 5 eV, but those between two metals on one substrate didn't: they were 0.44 eV off against 0.38, though 70% of those measured at 0.2 eV or more had the right sign. The works were compared with those of 62 pairs, mostly from liquid drops on ceramics or glass and then raised by 28% (the median by which the solid metals' calculated surface energies exceed their liquids' measured surface tensions), and were 0.76 J/m² too high on average, most of all on nitrides, SiC and diamond, and their differences were worse than predicting none (1.04 against 0.54 J/m²). The dipole is unchecked. Where two metals' barriers were calculated to differ by 0.65 eV or more, the measured difference was typically a third of that, so a ranking of metals is the calculation's, and may not hold in real contacts. The 25 electron barriers that were calculated at 0.6 eV or less, with 1.5 eV or more for holes, were 0.5 eV too low on average. About a fifth of the library was added after this comparison: most of its magnets, ordered alloys and semimetals, every crystal of over 24 atoms, and those with Pr, Nd or a noble gas. Eleven electron barriers with those metals, seven of them Cr's, were then 0.77 eV off, or 0.43 without Cr on BN, which was 2.2 eV too low. Three more were stopped unfinished.", "properties": {"electron barrier": {"bar": "missed, with an error in a change of substrate of 0.63 eV, against a bar of 0.40 and 1.31 for predicting no change", "least_change_taken_as_resolved": "0.65 eV"}, "hole barrier": {"bar": "missed, with an error in a change of substrate of 0.80 eV, against a bar of 0.40 and 1.71 for predicting no change", "least_change_taken_as_resolved": "0.8 eV"}}, "failed": {"a barrier's change between two metals on one substrate": "an error of 0.44 eV, against a bar of 0.40 and 0.38 for predicting no change", "work of separation": "an error in a change of 1.04 J/m², against a bar of 0.45 and 0.54 for predicting no change"}}, "known_limit": "Against measurements of liquid metals on crystals with a gap, this method's works of separation did worse than predicting no change. They are those of ideal, clean faces, and can be many times the measured ones, above all on diamond, SiC and nitrides. Our DFT code often warns that a k-mesh, which is shifted off Γ, lacks the crystal's symmetry. For 107 bulk crystals with that warning, the HSE06 gaps were within 0.1 eV of VASP's. Its effect on the slabs is untested.", "warnings": ["Nothing tests whether the two crystals would react, or whether this interface could be grown. Other faces, endings or oxygen contents can give very different values."], "substrate": {"formula": "YOF", "space_group": "R-3m", "lattice_lengths_A": [3.786, 3.786, 18.832], "face": "(0001)", "cells_in_the_ending": 1, "outer_planes_before_relaxing": "F, Y at 1.0 Å, O at 1.6 Å", "hse06_gap_eV": 6.66, "r2scan_rvv10_gap_without_spin_orbit_coupling_eV": 5.47, "spin_orbit_coupling_included": true, "bare_ionisation_energy_eV": 7.53, "bare_electron_affinity_eV": 0.87}, "film": {"formula": "Ca", "space_group": "Fm-3m", "lattice_lengths_A": [5.555, 5.555, 5.555], "face": "(111)", "cells_in_the_ending": 1, "outer_planes_before_relaxing": "Ca, Ca at 3.2 Å", "note": "The lattice lengths are the unstrained crystal's, and the bare levels the strained film's.", "bare_work_function_eV": 3.25}, "fit": "1 cell of Ca(111) on 1 of YOF(0001), with [1-10] along [1-210], in 12.4 Å² and 22 atoms; the film is strained by −3.6% and −3.6% in the plane and +0.6% along its normal", "values": {"electron_barrier_eV": 1.18, "hole_barrier_eV": 5.48, "work_of_separation_J_per_m2": 0.78, "shortest_distance_across_A": 2.3, "interface_dipole_eV": 1.19}, "standard_errors": {}, "definitions": {"electron_barrier_eV": "The substrate's conduction edge less the Fermi level.", "hole_barrier_eV": "The Fermi level less the substrate's valence edge.", "work_of_separation_J_per_m2": "The energy to part the interface into two relaxed slabs, with the film still strained.", "shortest_distance_across_A": "The shortest distance between an atom of the substrate and one of the film.", "interface_dipole_eV": "How far joining raises the film's levels against the substrate's, from where a common vacuum level puts them."}, "search": ["the learned potential PET-MAD, with D3's dispersion, relaxed 32 placings, and has a work of separation of 1.16 J/m² for this one", "YOF ends, before relaxing and in one cell of its face, in F, Y at 1.0 Å, O at 1.6 Å"], "other_endings": [], "bonding": "shortest distance across 2.30 Å (Ca–F, the film's atom first); contacts within 1.17 times their covalent radii and 0.7 Å of both atoms' shortest: Ca–F 8.1 per nm² at 2.30 Å", "structure": {"cell_A": [[3.786, 0.0, 0.0], [-1.893, 3.279, 0.0], [0.0, 0.0, 43.2]], "symbols": "F Y O O Y F F Y O O Y F F Y O O Y F Ca Ca Ca Ca", "substrate_atoms": 18, "positions_from_the_learned_potential_A": [[1.9, 1.1, 6.85], [0.0, 2.19, 7.92], [0.0, 0.0, 8.49], [0.0, 2.19, 10.17], [3.79, 0.0, 10.74], [1.89, 1.09, 11.79], [1.89, 3.28, 13.15], [1.89, 1.09, 14.2], [0.0, 2.19, 14.75], [1.89, 1.09, 16.47], [0.0, 2.19, 17.03], [0.0, 0.0, 18.07], [-0.0, 2.19, 19.49], [-0.0, 0.0, 20.44], [1.89, 1.09, 21.06], [-0.0, 0.0, 22.79], [1.89, 1.09, 23.26], [0.0, 2.19, 24.54], [0.1, 2.13, 36.35], [-1.79, 3.21, 33.17], [2.0, 1.03, 29.96], [0.01, 2.18, 26.82]], "relaxed_positions_A": [[1.9, 1.1, 6.85], [0.0, 2.19, 7.92], [0.0, 0.0, 8.49], [0.0, 2.19, 10.17], [3.79, 0.0, 10.74], [1.89, 1.09, 11.79], [1.89, 3.28, 13.15], [1.89, 1.09, 14.2], [0.0, 2.19, 14.75], [1.89, 1.09, 16.47], [0.0, 2.19, 17.03], [0.0, 0.0, 18.07], [0.0, 2.18, 19.43], [0.0, -0.0, 20.48], [1.9, 1.09, 21.04], [0.0, -0.0, 22.74], [1.9, 1.09, 23.31], [0.01, 2.18, 24.39], [0.02, 2.18, 36.38], [-1.87, 3.26, 33.2], [1.94, 1.07, 29.93], [0.02, 2.18, 26.69]], "largest_force_eV_per_A": 0.005}, "run_times": ["structure search with the learned potential PET-MAD and D3 (22 atoms): 75 s on 16 vCPUs (AMD EPYC).", "r²SCAN+rVV10 potentials and edges of a bulk crystal in our DFT code (6 atoms): 11 s on 16 vCPUs (AMD EPYC).", "HSE06 band edges of a bulk crystal in our DFT code (6 atoms): 9 s on 16 vCPUs (AMD EPYC).", "r²SCAN+rVV10 relaxation of a slab in our DFT code, 2 runs (18 to 22 atoms): 18 to 175 s each on 16 vCPUs (AMD EPYC, Intel Xeon).", "r²SCAN+rVV10 single point of a slab in our DFT code, 2 runs (18 to 22 atoms): 13 to 51 s each on 16 vCPUs (AMD EPYC, Intel Xeon).", "r²SCAN+rVV10 relaxation of a slab in our DFT code (4 atoms): 18 s on 16 vCPUs (Intel Xeon).", "r²SCAN+rVV10 single point of a slab in our DFT code (4 atoms): 15 s on 16 vCPUs (AMD EPYC)."]}